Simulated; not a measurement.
{"formula": "Mg4Cu5Zn", "space_group": "P4/mmm", "property": "plasma frequency and Fermi velocity", "method": {"name": "r²SCAN", "program": "The DFT code and BoltzTraP2 26.3.1", "known_error": "In our tests on 28 metals, its plasma frequencies missed the measured ones by 13% in the median and were mostly too high, most of all in the magnets Fe and FeSn, at 1.7 and 2.6 times the measured."}, "notes": ["BoltzTraP2 interpolated the bands from 2240 irreducible k-points. The sums over the Fermi surface are at 300 K, without spin–orbit coupling. The plasma frequency is Drude's, unscreened. All electrons are taken to have one mean free path λ, which isn't calculated. Correlations that make electrons heavier are left out."], "structure": {"cell": {"a": 3.061, "c": 15.583}, "sites": [["Mg", "2g", 0, 0, 0.1029], ["Mg", "2g", 0, 0, 0.3091], ["Cu", "1c", 0.5, 0.5, 0], ["Cu", "2h", 0.5, 0.5, 0.2061], ["Cu", "2h", 0.5, 0.5, 0.4153], ["Zn", "1b", 0, 0, 0.5]], "relaxed_in": "r²SCAN", "starting_structure": "a guess, made by putting other elements into a known structure and scaling its cell"}, "values": {"plasma_frequency_eV": 8.05, "rms_fermi_velocity_1e5_m_per_s": 11.6, "resistivity_times_mean_free_path_1e-16_ohm_m2": 9.1, "lowest_plasma_frequency_eV": 7.45, "highest_plasma_frequency_eV": 8.34, "resistivity_times_mean_free_path_along_best_axis_1e-16_ohm_m2": 8.41, "resistivity_times_mean_free_path_along_worst_axis_1e-16_ohm_m2": 10.9}, "ground_state": {"method": "r²SCAN", "program": "dft", "energy_above_hull_meV_per_atom": 77, "magnetic_order": "none"}, "notes_on_the_results": {"notes": ["The plasma frequency is 8.34 eV in the ab plane and 7.45 along c, with a root mean square of 8.05. On their own k-mesh, these sums have 0.27 states per eV and atom at the Fermi level.", "The resistivity times λ is 8.41 × 10⁻¹⁶ Ω m² in the ab plane and 10.9 along c, with a harmonic mean of 9.10."]}, "run_times": {"this_property": ["r²SCAN single point with band energies (10 atoms, 324 k-points, bands at 63 k-points): 20 s on 4 vCPUs (Intel Xeon).", "r²SCAN single point with band energies, 9 runs (10 atoms, 324 k-points): from 8 s (bands at 320 k-points) to 28 s (bands at 344 k-points) on 16 vCPUs, summing to 2.1 min.", "BoltzTraP2, band interpolation and Boltzmann transport, 5 runs (10 atoms): from 12 s (6 bands, 63 irreducible k-points) to 42 s (9 bands, 2,240 irreducible k-points) on 4 vCPUs (Intel Xeon), summing to 1.8 min.", "Together these used 42 vCPU-minutes."]}}